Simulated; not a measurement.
{"formula": "Cs2LiCeAt6", "space_group": "Fm-3m", "property": "Bader charges", "method": {"name": "r²SCAN+rVV10, with Bader's analysis of the density", "program": "our DFT code", "known_error": "In our tests on over 100 crystals, our DFT code's and VASP's mean charges of an element differed by 0.01 e in the median, and by about 0.3 e at most, in perchlorates, where our DFT code's match a calculation with all the electrons."}, "notes": ["A Bader charge is not an oxidation state: in a salt it's usually smaller, and in an alloy it also counts how the atoms share the space.", "Our own script averages the atoms' charges, and gives any maximum of the density on a bond between two like atoms of a non-metal or metalloid to those atoms.", "The values leave out spin–orbit coupling.", "The remaining notes are on the crystal's structure and ground state.", "Nearly all the compounds of At from which the hull is built are copies of like elements' compounds, so a missing competing phase is likelier than usual.", "r²SCAN leaves the 4f electron of trivalent Ce at the Fermi level, which can make an insulator a metal. A partly filled 4f shell has several states in r²SCAN, and a calculation can end in one that is up to 0.1 eV per atom above the lowest. Spin–orbit coupling, left out unless a result names it, is strong in At. In our r²SCAN tests it raised four astatides' formation energies by 0.2 eV per At atom, lowered KAtF₄'s by as much, and narrowed the astatides' gaps by up to 0.9 eV.", "r²SCAN+rVV10 can choose the wrong magnetic order, or give one to a crystal that really has none."], "caution": "Some of these results are doubtful; see the notes after them.", "values": {"mean_charges_e": null}, "structure": {"cell": {"a": 12.36}, "sites": [["Cs", "8c", 0.25, 0.25, 0.25], ["Li", "4a", 0, 0, 0], ["Ce", "4b", 0.5, 0.5, 0.5], ["At", "24e", 0.2426, 0, 0]], "relaxed_in": "r²SCAN+rVV10", "starting_structure": "a guess, made by putting other elements into another crystal's structure, with its cell estimated from like compounds, by learned potentials and a fit to DFT's volumes"}, "ground_state": {"method": "r²SCAN+rVV10", "program": "our DFT code", "energy_above_hull_meV_per_atom": 13, "magnetic_order": "ferromagnetic", "kind_of_order_is_decided_in_this_method": false}, "notes_on_the_results": {"notes": ["A run for this analysis departs from the ground state's: a moment differs by 2.09 μB. So one of the two isn't converged, or they are in different states. For that reason its figures, which follow, don't count as the crystal's values.", "Bader charges, in e, as each element's mean: Cs +0.85, Li +0.90, Ce +1.72 and At −0.72.", "The atoms' regions have mean volumes, in Å³, of: Cs 45.1, Li 4.2, Ce 22.5 and At 59.0.", "The remaining notes are on the crystal's structure and ground state.", "The magnetic order is undecided, since the lowest states are too close to rank with confidence. The spins lie 8.7 Å or more apart and hardly couple, so they would be paramagnetic at all but the lowest temperatures.", "Beside the open 4f shell of trivalent Ce, the gap in r²SCAN+rVV10 usually opens at the 4f levels, and one of this size was typically a third of HSE06's in our tests."]}, "run_times": {"this_property": ["Our DFT code, r²SCAN+rVV10 single point with Bader charges (10 atoms, 108 k-points, spin-polarised): 3.0 min on 4 vCPUs (Intel Xeon)."]}}